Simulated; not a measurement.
{"material": "amorphous Si₇₈Y₂₂ oxide", "family": "silicate, aluminate and oxynitride glasses", "design": {"Al": 0, "Mg": 0, "Sr": 0, "La": 0, "Y": 22, "Sc": 0, "Ta": 0, "Ti": 0, "nitrogen": 0}, "nominal_atomic_percent": {"Si": 26.99, "Y": 7.61, "O": 65.4}, "method": "One small cell of this glass, which a learned potential quenched from the melt. r²SCAN in the DFT code relaxed the atoms without spin, in a cell whose volume the potential had set, and HSE06 was run on the result. A gap lies between a cell's highest filled and lowest empty levels at Γ, so tail and defect states count. The formation energy is from the elements' crystals and O₂ and N₂ molecules, with no correction. The quench is many orders of magnitude faster than any real melt's, and the glass has no hydrogen or pores, so a deposited film may be denser or lighter. This composition may crystallise or unmix when it is really melted.", "check_against_measurements": "None of these values has been checked against measurements.", "atoms_in_the_cell": {"O": 53, "Si": 22, "Y": 6}, "shows_crystalline_order": false, "formation_energy_ev_per_atom": -3.076, "r2scan_gap_ev": 5.02, "hse06_gap_ev": 6.109, "relaxation": {"converged": true, "steps": 8, "energy_change_ev": -0.102, "largest_force_left_ev_per_angstrom": 0.024}, "structure_from_the_learned_potential": {"cubic_cell_side_angstrom": 10.592, "positions_angstrom": {"O": [[7.849, 9.429, 4.246], [6.088, 5.211, 4.488], [4.99, 6.95, 2.896], [9.587, 2.436, 10.037], [3.537, 1.338, 5.603], [9.916, 4.186, 1.392], [0.337, 1.993, 6.874], [9.006, 7.104, 4.835], [6.753, 5.134, 9.426], [3.438, 9.213, 6.977], [9.602, 6.807, 1.45], [5.383, 2.394, 7.064], [7.106, 0.567, 0.348], [10.214, 8.766, 3.199], [0.804, 5.226, 7.648], [7.989, 2.252, 7.357], [7.069, 1.231, 3.608], [9.328, 5.438, 9.745], [3.407, 5.395, 4.346], [10.526, 7.72, 7.783], [2.96, 8.675, 4.363], [6.144, 7.65, 0.598], [1.141, 5.642, 0.371], [8.347, 5.197, 7.388], [1.228, 8.124, 1.009], [2.083, 7.145, 9.13], [1.112, 10.026, 8.023], [10.237, 3.976, 5.437], [9.491, 9.326, 0.69], [3.056, 3.543, 7.01], [2.706, 0.452, 3.405], [3.558, 6.745, 0.664], [3.241, 1.047, 8.11], [7.487, 3.549, 0.962], [4.711, 7.276, 5.598], [9.682, 1.482, 4.499], [9.243, 9.948, 8.531], [5.467, 5.022, 1.152], [1.552, 2.606, 4.477], [1.769, 0.462, 0.432], [6.582, 0.287, 6.039], [3.607, 9.413, 1.731], [2.155, 7.038, 6.442], [9.146, 1.759, 1.977], [4.054, 2.722, 3.39], [9.987, 9.388, 5.87], [7.779, 7.497, 8.756], [4.467, 0.765, 0.243], [5.63, 2.81, 10.055], [5.208, 9.997, 3.86], [8.051, 3.491, 3.719], [6.179, 0.552, 8.624], [3.214, 9.48, 9.604]], "Si": [[3.316, 8.082, 5.838], [2.997, 1.824, 4.171], [8.029, 5.95, 8.786], [4.784, 6.205, 4.342], [3.671, 9.739, 3.324], [2.06, 6.973, 0.162], [10.273, 9.301, 7.477], [8.54, 1.967, 3.484], [6.64, 10.466, 4.475], [5.862, 1.165, 10.139], [5.06, 6.717, 1.287], [10.144, 5.55, 0.584], [0.134, 2.395, 5.346], [9.023, 2.944, 0.875], [1.217, 6.756, 7.824], [3.784, 2.133, 7.0], [9.265, 8.653, 4.561], [3.21, 10.348, 0.423], [2.764, 10.094, 8.161], [6.295, 4.159, 10.584], [6.65, 1.394, 7.26], [10.298, 8.289, 1.647]], "Y": [[10.469, 0.354, 10.116], [9.722, 3.474, 7.947], [7.501, 9.065, 10.175], [1.928, 4.712, 5.722], [8.297, 5.196, 5.197], [5.92, 3.567, 3.044]]}}, "structure_relaxed_by_dft": {"cubic_cell_side_angstrom": 10.592, "positions_angstrom": {"O": [[7.84, 9.37, 4.263], [6.095, 5.246, 4.452], [4.993, 6.967, 2.869], [9.598, 2.432, 10.066], [3.463, 1.246, 5.637], [9.905, 4.207, 1.429], [0.303, 1.956, 6.884], [9.073, 7.097, 4.835], [6.767, 5.14, 9.403], [3.477, 9.213, 6.992], [9.594, 6.835, 1.423], [5.357, 2.375, 7.013], [7.084, 0.571, 0.353], [10.216, 8.775, 3.184], [0.812, 5.227, 7.611], [7.956, 2.247, 7.407], [7.071, 1.194, 3.614], [9.327, 5.402, 9.752], [3.413, 5.424, 4.329], [10.529, 7.725, 7.714], [2.961, 8.689, 4.379], [6.103, 7.693, 0.558], [1.133, 5.631, 0.361], [8.373, 5.206, 7.381], [1.221, 8.119, 0.988], [2.052, 7.154, 9.121], [1.147, 10.003, 8.055], [10.198, 3.949, 5.464], [9.496, 9.348, 0.676], [3.03, 3.509, 6.966], [2.716, 0.458, 3.352], [3.541, 6.743, 0.653], [3.251, 1.048, 8.142], [7.489, 3.563, 0.941], [4.747, 7.299, 5.576], [9.646, 1.477, 4.522], [9.267, 9.966, 8.506], [5.475, 5.043, 1.124], [1.532, 2.587, 4.507], [1.777, 0.424, 0.465], [6.618, 0.274, 6.051], [3.642, 9.395, 1.74], [2.194, 7.033, 6.434], [9.132, 1.792, 1.999], [4.056, 2.716, 3.511], [10.009, 9.422, 5.848], [7.839, 7.496, 8.78], [4.461, 0.795, 0.283], [5.628, 2.829, 10.035], [5.207, 9.987, 3.887], [8.004, 3.488, 3.738], [6.146, 0.559, 8.637], [3.278, 9.486, 9.622]], "Si": [[3.348, 8.09, 5.847], [2.967, 1.788, 4.209], [8.05, 5.951, 8.782], [4.783, 6.231, 4.319], [3.676, 9.739, 3.333], [2.044, 6.963, 0.143], [10.297, 9.314, 7.457], [8.513, 1.972, 3.498], [6.648, 10.441, 4.493], [5.85, 1.19, 10.15], [5.051, 6.743, 1.259], [10.134, 5.555, 0.586], [0.108, 2.378, 5.365], [9.025, 2.962, 0.89], [1.215, 6.756, 7.796], [3.758, 2.103, 6.989], [9.292, 8.654, 4.561], [3.232, 10.347, 0.443], [2.804, 10.085, 8.182], [6.308, 4.177, 10.564], [6.623, 1.386, 7.268], [10.299, 8.309, 1.629]], "Y": [[10.498, 0.354, 10.094], [9.711, 3.454, 7.947], [7.491, 9.093, 10.152], [1.93, 4.714, 5.696], [8.29, 5.21, 5.205], [5.872, 3.573, 3.043]]}}, "run_times": ["a learned potential's quench at 7 K/ps in LAMMPS, 4 melts to a run, 4 runs (399 to 401 atoms): 4,939 to 5,395 s each on 4 vCPUs (AMD EPYC).", "a learned potential's quench of 6 small cells in LAMMPS (81 atoms): 328 s on 4 vCPUs (AMD EPYC).", "r²SCAN relaxation, 6 runs (78 to 81 atoms): 28 to 194 s each on 16 vCPUs (AMD EPYC, Intel Xeon).", "r²SCAN single point, 6 runs (78 to 81 atoms): 6 to 11 s each on 16 vCPUs (AMD EPYC).", "HSE06 single point, 6 runs (78 to 81 atoms): 13 to 47 s each on 16 vCPUs (AMD EPYC)."]}